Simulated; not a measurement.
{"material": "I4₁22 CdAs₂(100) on I4/mcm SrS₂(100)", "family": "junctions of semiconductors and insulators", "design": {"substrate": "SrS2", "film": "CdAs2", "fit": 1}, "method": "One abrupt interface between two stoichiometric slabs in vacuum, at 0 K, with the film strained to the substrate. Indices are on the axes of each space group's standard setting. Each crystal was relaxed beforehand in r²SCAN+rVV10 in VASP. The learned potential PET-MAD ranked its faces and endings, and with D3 chose the arrangement, and but for magnetic metals and some other magnets set the film's thinning and inner displacements and each slab's far face, which DFT holds as they are. r²SCAN+rVV10 in our DFT code (PAW, 480 eV, dipole correction) relaxed up to 6 Å on each side of the interface, and the same atoms of each slab alone, for up to three pairs of endings. The values are those of the pair with the highest work of separation less the cost of its two cuts, which is the potential's less what the bare slabs gain in DFT. Band edges are those of the unstrained bulk crystals in HSE06, plus any spin–orbit shift from r²SCAN in VASP, lined up by the atoms' potentials in each slab's middle, and followed to the interface along any field there.", "check_against_measurements": {"summary": "The valence offsets were compared with published measurements on 103 pairs, whatever face was measured, and the conduction offsets on 40, many of them derived from measured gaps. They were 0.91 and 0.93 eV off (root mean square). Half of the valence offsets were within 0.38 eV, but 19 missed by over 1 eV, and the worst by 3.9 eV. Sorted afterwards, those with a face that is said to be made neutral by a partly filled plane, or with a warning of a field, did no better than predicting no change, and those with a gap of over 6 eV were about 1.2 eV off. The work and the dipole are unchecked. About a fifth of the library was added after this comparison: most of its magnets, ordered alloys and semimetals, every crystal of over 24 atoms, and those with Pr, Nd or a noble gas.", "properties": {"valence offset": {"bar": "missed, with a mean error in a change of 0.92 eV, against a bar of 0.35 and 1.76 for predicting no change", "least_change_taken_as_resolved": "0.95 eV"}, "conduction offset": {"bar": "missed, with a mean error in a change of 0.70 eV, against a bar of 0.35 and 1.42 for predicting no change", "least_change_taken_as_resolved": "0.95 eV"}}}, "known_limit": "Our DFT code often warns that a k-mesh, which is shifted off Γ, lacks the crystal's symmetry. For 107 bulk crystals with that warning, the HSE06 gaps were within 0.1 eV of VASP's. Its effect on the slabs is untested.", "warnings": ["Nothing tests how far the two crystals would react in time, or whether this interface could be grown. Other faces, endings or oxygen contents can give very different values."], "caution": "Some of these results are doubtful; see the notes after them.", "substrate": {"formula": "SrS2", "space_group": "I4/mcm", "lattice_lengths_A": [6.103, 6.103, 7.635], "face": "(100)", "cells_in_the_ending": 1, "outer_planes_before_relaxing": "S₂, Sr₂ at 0.7 Å, S₂ at 1.5 Å", "on_the_relaxed_bare_face": "each element's outermost atom lies at a depth of 0.0 Å for S and 0.9 Å for Sr", "hse06_gap_eV": 2.38, "r2scan_rvv10_gap_without_spin_orbit_coupling_eV": 1.68, "spin_orbit_coupling_included": true, "bare_ionisation_energy_eV": 4.91, "bare_electron_affinity_eV": 2.53}, "film": {"formula": "CdAs2", "space_group": "I4_122", "lattice_lengths_A": [7.997, 7.997, 4.701], "face": "(100)", "cells_in_the_ending": 1, "outer_planes_before_relaxing": "Cd, As at 0.5 Å, As₂ at 2.0 Å (the cut goes through a plane of Cd₂, and leaves it partly filled, with Cd)", "on_the_relaxed_bare_face": "each element's outermost atom lies at a depth of 0.0 Å for Cd and 0.4 Å for As", "note": "The lattice lengths are the unstrained crystal's, and the bare levels the strained film's.", "hse06_gap_eV": 0.91, "r2scan_rvv10_gap_without_spin_orbit_coupling_eV": 0.6, "spin_orbit_coupling_included": true, "bare_ionisation_energy_eV": 4.96, "bare_electron_affinity_eV": 4.05}, "fit": "4 cells of CdAs₂(100) on 3 of SrS₂(100), with [010] along [001], in 139.8 Å² and 252 atoms; the film is strained by −2.6% and −4.5% in the plane and +4.8% along its normal", "values": {"valence_offset_eV": 0.2, "conduction_offset_eV": -1.27, "work_of_separation_J_per_m2": 0.79, "shortest_distance_across_A": 2.24, "interface_dipole_eV": 0.25, "alignment": "straddling (type I), with the lower conduction edge in CdAs₂ and the higher valence edge in CdAs₂"}, "standard_errors": {}, "definitions": {"valence_offset_eV": "The film's valence edge less the substrate's.", "conduction_offset_eV": "The film's conduction edge less the substrate's.", "work_of_separation_J_per_m2": "The energy to part the interface into two relaxed slabs, with the film still strained.", "shortest_distance_across_A": "The shortest distance between an atom of the substrate and one of the film.", "interface_dipole_eV": "How far joining raises the film's levels against the substrate's, from where a common vacuum level puts them."}, "search": ["the learned potential PET-MAD, with D3's dispersion, relaxed 32 placings, and has a work of separation of 0.86 J/m² for this one", "SrS₂ ends, before relaxing and in one cell of its face, in S₂, Sr₂ at 0.7 Å, S₂ at 1.5 Å", "CdAs₂ ends, before relaxing and in one cell of its face, in Cd, As at 0.5 Å, As₂ at 2.0 Å (the cut goes through a plane of Cd₂, and leaves it partly filled, with Cd)", "CdAs₂ is chiral, and the search may have laid it in either hand"], "other_endings": [], "bonding": "shortest distance across 2.24 Å (As–S, the film's atom first); contacts within 1.17 times their covalent radii and 0.7 Å of both atoms' shortest: As–S 0.7 per nm² at 2.24 Å, Cd–S 6.4 per nm² at 2.48–2.88 Å, As–Sr 2.1 per nm² at 3.50–3.54 Å", "structure": {"cell_A": [[0.0, 7.635, 0.0], [-18.309, 0.0, 0.0], [0.0, 0.0, 57.6]], "symbols": "S S Sr Sr S S S S Sr Sr S S S S Sr Sr S S S S Sr Sr S S S S Sr Sr S S S S Sr Sr S S S S Sr Sr S S S S Sr Sr S S S S Sr Sr S S S S Sr Sr S S S S Sr Sr S S S S Sr Sr S S S S Sr Sr S S S S Sr Sr S S S S Sr Sr S S S S Sr Sr S S S S Sr Sr S S S S Sr Sr S S Cd As As As As Cd Cd As As As As Cd Cd As As As As Cd Cd As As As As Cd Cd As As As As Cd Cd As As As As Cd Cd As As As As Cd Cd As As As As Cd Cd As As As As Cd Cd As As As As Cd Cd As As As As Cd Cd As As As As Cd Cd As As As As Cd Cd As As As As Cd Cd As As As As Cd Cd As As As As Cd Cd As As As As Cd Cd As As As As Cd Cd As As As As Cd Cd As As As As Cd Cd As As As As Cd Cd As As As As Cd Cd As As As As Cd Cd As As As As Cd", "substrate_atoms": 108, "positions_from_the_learned_potential_A": [[-11.31, 0.0, 7.2], [-6.99, 3.82, 7.2], [-9.15, 5.73, 8.1], [-9.15, 1.91, 8.1], [-6.76, 0.0, 8.63], [-11.54, 3.82, 8.64], [-8.45, 3.82, 10.32], [-9.85, 0.0, 10.32], [-12.2, 1.91, 11.02], [-12.21, 5.73, 11.02], [-9.93, 3.82, 11.82], [-8.37, 0.0, 11.82], [-11.46, 0.0, 13.35], [-6.85, 3.82, 13.35], [-9.15, 5.73, 14.1], [-9.15, 1.91, 14.1], [-6.85, 7.64, 14.84], [-11.46, 3.82, 14.84], [-8.41, 3.82, 16.41], [-9.9, 0.0, 16.41], [-12.21, 1.91, 17.15], [-12.21, 5.73, 17.15], [-9.9, 3.82, 17.89], [-8.41, 7.64, 17.89], [-11.49, 7.63, 19.49], [-6.88, 3.82, 19.48], [-9.2, 5.74, 20.28], [-9.23, 1.91, 20.31], [-6.9, 0.01, 21.02], [-11.55, 3.87, 20.96], [-8.39, 3.83, 22.58], [-10.12, 0.15, 22.83], [-12.34, 1.98, 23.16], [-12.28, 5.78, 23.25], [-10.06, 3.94, 23.85], [-6.96, 0.03, 25.02], [-5.21, 0.0, 7.2], [-0.89, 3.82, 7.2], [-3.05, 5.73, 8.1], [-3.05, 1.91, 8.1], [-0.66, 0.0, 8.63], [-5.44, 3.82, 8.64], [-2.35, 3.82, 10.32], [-3.75, 0.0, 10.32], [-6.1, 1.91, 11.02], [-6.1, 5.73, 11.02], [-3.83, 3.82, 11.82], [-2.27, 0.0, 11.82], [-5.36, 0.0, 13.35], [-0.74, 3.82, 13.35], [-3.05, 5.73, 14.1], [-3.05, 1.91, 14.1], [-0.74, 7.64, 14.84], [-5.36, 3.82, 14.84], [-2.31, 3.82, 16.41], [-3.79, 0.0, 16.41], [-6.1, 1.91, 17.15], [-6.1, 5.73, 17.15], [-3.79, 3.82, 17.89], [-2.31, 7.64, 17.89], [-5.37, 7.63, 19.56], [-0.72, 3.83, 19.37], [-3.0, 5.66, 20.22], [-2.99, 1.92, 20.21], [-0.72, 7.55, 20.89], [-5.32, 3.82, 20.92], [-2.24, 3.71, 22.55], [-3.62, 7.63, 22.59], [-5.91, 1.92, 23.14], [-6.03, 5.72, 23.18], [-4.56, 3.87, 24.94], [-2.21, 0.12, 24.15], [-17.42, 0.0, 7.2], [-13.09, 3.82, 7.2], [-15.25, 5.73, 8.1], [-15.26, 1.91, 8.1], [-12.87, 0.0, 8.63], [-17.64, 3.82, 8.64], [-14.55, 3.82, 10.32], [-15.96, 0.0, 10.32], [-18.31, 1.91, 11.02], [-18.31, 5.73, 11.02], [-16.03, 3.82, 11.82], [-14.48, 0.0, 11.82], [-17.57, 0.0, 13.35], [-12.95, 3.82, 13.35], [-15.26, 5.73, 14.1], [-15.26, 1.91, 14.1], [-12.95, 7.64, 14.84], [-17.57, 3.82, 14.84], [-14.51, 3.82, 16.41], [-16.0, 0.0, 16.41], [0.0, 1.91, 17.15], [0.0, 5.73, 17.15], [-16.0, 3.82, 17.89], [-14.51, 7.64, 17.89], [-17.52, 7.62, 19.43], [-12.96, 3.83, 19.4], [-15.25, 5.72, 20.15], [-15.25, 1.92, 20.14], [-13.03, 0.0, 20.92], [-17.51, 3.87, 20.82], [-14.57, 3.83, 22.47], [-16.03, 7.56, 22.58], [-18.26, 1.92, 22.9], [-0.11, 5.62, 23.24], [-16.13, 3.78, 23.9], [-14.58, 7.62, 24.1], [-16.57, 5.52, 50.4], [-13.82, 7.32, 50.33], [-12.44, 1.12, 48.92], [-14.64, 5.66, 48.69], [-15.92, 7.25, 47.33], [-14.06, 1.52, 46.85], [-12.98, 5.36, 46.52], [-15.89, 3.32, 46.07], [-14.76, 4.87, 44.59], [-12.47, 1.78, 44.59], [-13.62, 3.32, 43.09], [-16.43, 5.23, 42.49], [-15.38, 1.41, 42.49], [-13.61, 7.14, 41.89], [-12.47, 1.05, 40.39], [-14.76, 5.6, 40.4], [-15.91, 7.14, 38.9], [-14.14, 1.41, 38.3], [-13.09, 5.23, 38.3], [-15.9, 3.32, 37.7], [-14.76, 4.87, 36.2], [-12.47, 1.78, 36.2], [-13.62, 3.32, 34.7], [-16.43, 5.23, 34.11], [-15.38, 1.41, 34.11], [-13.61, 7.14, 33.51], [-12.47, 1.05, 32.01], [-14.76, 5.6, 32.01], [-15.9, 7.15, 30.53], [-14.13, 1.41, 29.64], [-13.19, 5.29, 29.69], [-15.92, 3.37, 28.98], [-14.71, 4.92, 27.55], [-12.3, 1.79, 27.69], [-13.28, 3.44, 26.23], [-15.3, 1.9, 25.61], [-2.84, 5.52, 50.4], [-0.09, 7.32, 50.33], [-17.01, 1.12, 48.92], [-0.91, 5.66, 48.69], [-2.19, 7.25, 47.33], [-0.33, 1.52, 46.85], [-17.56, 5.36, 46.52], [-2.16, 3.32, 46.07], [-1.03, 4.87, 44.59], [-17.05, 1.78, 44.59], [-18.2, 3.32, 43.09], [-2.7, 5.23, 42.49], [-1.65, 1.41, 42.49], [-18.19, 7.14, 41.89], [-17.05, 1.05, 40.39], [-1.03, 5.6, 40.4], [-2.18, 7.14, 38.9], [-0.41, 1.41, 38.3], [-17.67, 5.23, 38.3], [-2.17, 3.32, 37.7], [-1.03, 4.87, 36.2], [-17.05, 1.78, 36.2], [-18.2, 3.32, 34.7], [-2.7, 5.23, 34.11], [-1.65, 1.41, 34.11], [-18.19, 7.14, 33.51], [-17.05, 1.05, 32.01], [-1.03, 5.6, 32.01], [-2.12, 7.17, 30.55], [-0.35, 1.45, 29.79], [-17.69, 5.29, 29.67], [-2.17, 3.3, 29.17], [-1.23, 5.02, 27.74], [-17.23, 1.95, 27.45], [-0.12, 3.63, 26.13], [-2.36, 2.6, 25.06], [-7.42, 5.52, 50.4], [-4.67, 7.32, 50.33], [-3.28, 1.12, 48.92], [-5.49, 5.66, 48.69], [-6.76, 7.25, 47.33], [-4.9, 1.52, 46.85], [-3.83, 5.36, 46.52], [-6.74, 3.32, 46.07], [-5.6, 4.87, 44.59], [-3.32, 1.78, 44.59], [-4.46, 3.32, 43.09], [-7.28, 5.23, 42.49], [-6.23, 1.41, 42.49], [-4.46, 7.14, 41.89], [-3.31, 1.05, 40.39], [-5.6, 5.6, 40.4], [-6.75, 7.14, 38.9], [-4.99, 1.41, 38.3], [-3.94, 5.23, 38.3], [-6.75, 3.32, 37.7], [-5.6, 4.87, 36.2], [-3.32, 1.78, 36.2], [-4.46, 3.32, 34.7], [-7.28, 5.23, 34.11], [-6.23, 1.41, 34.11], [-4.46, 7.14, 33.51], [-3.31, 1.05, 32.01], [-5.6, 5.6, 32.01], [-6.77, 7.12, 30.57], [-4.93, 1.36, 29.87], [-3.78, 5.16, 30.06], [-6.78, 3.35, 29.81], [-5.65, 4.85, 28.23], [-3.42, 1.78, 27.73], [-5.4, 2.94, 26.8], [-6.88, 7.04, 27.39], [-11.99, 5.52, 50.4], [-9.25, 7.32, 50.33], [-7.86, 1.12, 48.92], [-10.07, 5.66, 48.69], [-11.34, 7.25, 47.33], [-9.48, 1.52, 46.85], [-8.41, 5.36, 46.52], [-11.31, 3.32, 46.07], [-10.18, 4.87, 44.59], [-7.89, 1.78, 44.59], [-9.04, 3.32, 43.09], [-11.85, 5.23, 42.49], [-10.8, 1.41, 42.49], [-9.04, 7.14, 41.89], [-7.89, 1.05, 40.39], [-10.18, 5.6, 40.4], [-11.33, 7.14, 38.9], [-9.56, 1.41, 38.3], [-8.52, 5.23, 38.3], [-11.33, 3.32, 37.7], [-10.18, 4.87, 36.2], [-7.89, 1.78, 36.2], [-9.04, 3.32, 34.7], [-11.85, 5.23, 34.11], [-10.8, 1.41, 34.11], [-9.04, 7.14, 33.51], [-7.89, 1.05, 32.01], [-10.18, 5.6, 32.01], [-11.38, 7.1, 30.55], [-9.79, 1.54, 30.16], [-8.66, 5.3, 29.76], [-11.33, 3.42, 29.2], [-10.09, 4.75, 27.57], [-7.94, 1.74, 28.33], [-8.56, 3.17, 26.52], [-9.27, 1.21, 24.91]], "relaxed_positions_A": [[-11.31, 0.0, 7.2], [-6.99, 3.82, 7.2], [-9.15, 5.73, 8.1], [-9.15, 1.91, 8.1], [-6.76, 0.0, 8.63], [-11.54, 3.82, 8.64], [-8.45, 3.82, 10.32], [-9.85, 0.0, 10.32], [-12.2, 1.91, 11.02], [-12.21, 5.73, 11.02], [-9.93, 3.82, 11.82], [-8.37, 0.0, 11.82], [-11.46, 0.0, 13.35], [-6.85, 3.82, 13.35], [-9.15, 5.73, 14.1], [-9.15, 1.91, 14.1], [-6.85, 7.64, 14.84], [-11.46, 3.82, 14.84], [-8.41, 3.82, 16.41], [-9.9, 0.0, 16.41], [-12.21, 1.91, 17.15], [-12.21, 5.73, 17.15], [-9.9, 3.82, 17.89], [-8.41, 7.64, 17.89], [-11.5, 7.63, 19.49], [-6.89, 3.83, 19.46], [-9.21, 5.74, 20.28], [-9.23, 1.91, 20.3], [-6.91, 0.03, 21.01], [-11.54, 3.86, 20.99], [-8.37, 3.79, 22.58], [-10.1, 0.11, 22.79], [-12.37, 1.95, 23.17], [-12.31, 5.74, 23.28], [-10.05, 3.87, 23.86], [-6.84, 0.11, 25.01], [-5.21, 0.0, 7.2], [-0.89, 3.82, 7.2], [-3.05, 5.73, 8.1], [-3.05, 1.91, 8.1], [-0.66, 0.0, 8.63], [-5.44, 3.82, 8.64], [-2.35, 3.82, 10.32], [-3.75, 0.0, 10.32], [-6.1, 1.91, 11.02], [-6.1, 5.73, 11.02], [-3.83, 3.82, 11.82], [-2.27, 0.0, 11.82], [-5.36, 0.0, 13.35], [-0.74, 3.82, 13.35], [-3.05, 5.73, 14.1], [-3.05, 1.91, 14.1], [-0.74, 7.64, 14.84], [-5.36, 3.82, 14.84], [-2.31, 3.82, 16.41], [-3.79, 0.0, 16.41], [-6.1, 1.91, 17.15], [-6.1, 5.73, 17.15], [-3.79, 3.82, 17.89], [-2.31, 7.64, 17.89], [-5.37, 7.63, 19.56], [-0.72, 3.82, 19.36], [-2.98, 5.65, 20.22], [-2.98, 1.92, 20.19], [-0.73, 7.56, 20.89], [-5.32, 3.84, 20.88], [-2.34, 3.67, 22.55], [-3.59, 7.58, 22.53], [-5.73, 1.93, 23.09], [-6.04, 5.73, 23.16], [-4.59, 3.91, 24.94], [-2.24, 0.09, 24.15], [-17.42, 0.0, 7.2], [-13.09, 3.82, 7.2], [-15.25, 5.73, 8.1], [-15.26, 1.91, 8.1], [-12.87, 0.0, 8.63], [-17.64, 3.82, 8.64], [-14.55, 3.82, 10.32], [-15.96, 0.0, 10.32], [-18.31, 1.91, 11.02], [-18.31, 5.73, 11.02], [-16.03, 3.82, 11.82], [-14.48, 0.0, 11.82], [-17.57, 0.0, 13.35], [-12.95, 3.82, 13.35], [-15.26, 5.73, 14.1], [-15.26, 1.91, 14.1], [-12.95, 7.64, 14.84], [-17.57, 3.82, 14.84], [-14.51, 3.82, 16.41], [-16.0, 0.0, 16.41], [0.0, 1.91, 17.15], [0.0, 5.73, 17.15], [-16.0, 3.82, 17.89], [-14.51, 7.64, 17.89], [-17.52, 7.62, 19.43], [-12.95, 3.83, 19.41], [-15.26, 5.72, 20.16], [-15.26, 1.92, 20.16], [-13.04, -0.01, 20.93], [-17.54, 3.85, 20.85], [-14.57, 3.83, 22.46], [-16.04, 7.56, 22.58], [-18.3, 1.92, 22.97], [-0.15, 5.6, 23.24], [-16.16, 3.81, 23.89], [-14.59, 7.61, 24.12], [-16.57, 5.53, 50.38], [-13.82, 7.34, 50.31], [-12.44, 1.13, 48.9], [-14.64, 5.67, 48.67], [-15.92, 7.27, 47.31], [-14.06, 1.54, 46.83], [-12.98, 5.38, 46.5], [-15.89, 3.34, 46.05], [-14.76, 4.89, 44.57], [-12.47, 1.8, 44.57], [-13.62, 3.34, 43.07], [-16.43, 5.25, 42.47], [-15.38, 1.43, 42.48], [-13.61, 7.16, 41.87], [-12.47, 1.07, 40.38], [-14.76, 5.61, 40.38], [-15.91, 7.16, 38.88], [-14.14, 1.43, 38.28], [-13.09, 5.24, 38.28], [-15.9, 3.34, 37.68], [-14.76, 4.89, 36.18], [-12.47, 1.8, 36.19], [-13.62, 3.34, 34.69], [-16.43, 5.25, 34.09], [-15.38, 1.43, 34.09], [-13.61, 7.16, 33.49], [-12.47, 1.07, 31.99], [-14.76, 5.61, 31.99], [-15.9, 7.16, 30.49], [-14.09, 1.36, 29.57], [-13.2, 5.31, 29.7], [-15.9, 3.34, 28.97], [-14.7, 4.93, 27.54], [-12.23, 1.8, 27.6], [-13.22, 3.5, 26.18], [-15.27, 1.98, 25.6], [-2.84, 5.53, 50.38], [-0.09, 7.34, 50.31], [-17.01, 1.13, 48.9], [-0.91, 5.67, 48.67], [-2.19, 7.27, 47.31], [-0.33, 1.54, 46.83], [-17.56, 5.38, 46.5], [-2.16, 3.34, 46.05], [-1.03, 4.89, 44.57], [-17.05, 1.8, 44.57], [-18.2, 3.34, 43.07], [-2.7, 5.25, 42.47], [-1.65, 1.43, 42.48], [-18.19, 7.16, 41.87], [-17.05, 1.07, 40.38], [-1.03, 5.61, 40.38], [-2.18, 7.16, 38.88], [-0.41, 1.43, 38.28], [-17.67, 5.24, 38.28], [-2.17, 3.34, 37.68], [-1.03, 4.89, 36.18], [-17.05, 1.8, 36.19], [-18.2, 3.34, 34.69], [-2.7, 5.25, 34.09], [-1.65, 1.43, 34.09], [-18.19, 7.16, 33.49], [-17.05, 1.07, 31.99], [-1.03, 5.61, 31.99], [-2.12, 7.19, 30.51], [-0.34, 1.45, 29.77], [-17.71, 5.28, 29.64], [-2.25, 3.26, 29.06], [-1.24, 5.01, 27.67], [-17.19, 1.87, 27.44], [-0.09, 3.56, 26.1], [-2.38, 2.55, 25.18], [-7.42, 5.53, 50.38], [-4.67, 7.34, 50.31], [-3.28, 1.13, 48.9], [-5.49, 5.67, 48.67], [-6.76, 7.27, 47.31], [-4.9, 1.54, 46.83], [-3.83, 5.38, 46.5], [-6.74, 3.34, 46.05], [-5.6, 4.89, 44.57], [-3.32, 1.8, 44.57], [-4.46, 3.34, 43.07], [-7.28, 5.25, 42.47], [-6.23, 1.43, 42.48], [-4.46, 7.16, 41.87], [-3.31, 1.07, 40.38], [-5.6, 5.61, 40.38], [-6.75, 7.16, 38.88], [-4.99, 1.43, 38.28], [-3.94, 5.24, 38.28], [-6.75, 3.34, 37.68], [-5.6, 4.89, 36.18], [-3.32, 1.8, 36.19], [-4.46, 3.34, 34.69], [-7.28, 5.25, 34.09], [-6.23, 1.43, 34.09], [-4.46, 7.16, 33.49], [-3.31, 1.07, 31.99], [-5.6, 5.61, 31.99], [-6.76, 7.15, 30.54], [-4.93, 1.4, 29.94], [-3.74, 5.13, 30.12], [-6.77, 3.4, 29.8], [-5.63, 4.95, 28.25], [-3.57, 1.74, 27.67], [-5.56, 3.08, 26.78], [-6.91, 7.1, 27.4], [-11.99, 5.53, 50.38], [-9.25, 7.34, 50.31], [-7.86, 1.13, 48.9], [-10.07, 5.67, 48.67], [-11.34, 7.27, 47.31], [-9.48, 1.54, 46.83], [-8.41, 5.38, 46.5], [-11.31, 3.34, 46.05], [-10.18, 4.89, 44.57], [-7.89, 1.8, 44.57], [-9.04, 3.34, 43.07], [-11.85, 5.25, 42.47], [-10.8, 1.43, 42.48], [-9.04, 7.16, 41.87], [-7.89, 1.07, 40.38], [-10.18, 5.61, 40.38], [-11.33, 7.16, 38.88], [-9.56, 1.43, 38.28], [-8.52, 5.24, 38.28], [-11.33, 3.34, 37.68], [-10.18, 4.89, 36.18], [-7.89, 1.8, 36.19], [-9.04, 3.34, 34.69], [-11.85, 5.25, 34.09], [-10.8, 1.43, 34.09], [-9.04, 7.16, 33.49], [-7.89, 1.07, 31.99], [-10.18, 5.61, 31.99], [-11.38, 7.13, 30.51], [-9.79, 1.58, 30.19], [-8.66, 5.33, 29.81], [-11.24, 3.47, 29.11], [-9.99, 4.85, 27.51], [-7.95, 1.8, 28.31], [-8.44, 3.28, 26.45], [-9.1, 1.28, 24.72]], "largest_force_eV_per_A": 0.074}, "notes_on_the_results": {"warnings": ["CdAs₂'s bare levels, and so the dipole, are those of its partly filled plane, and may be far from a real surface's. So may the line-up, where the crystals hardly bond.", "The joined cell has next to no gap in r²SCAN, so the offsets depend on how the states there are filled.", "The joined cell has rearranged, moving an atom of S in SrS₂ by 1.9 Å and an atom of Cd in CdAs₂ by 2.7 Å, and another search could end elsewhere.", "The crystals have begun to react or mix, and the values include that. These atoms have lost at least half of their shortest bonds to their own crystal, and are bonded to the other: 3 S of SrS₂ (from S to Cd), 1 S of SrS₂ (from S to As) and 1 Cd of CdAs₂ (from As to S).", "Alone, the slab of CdAs₂ has rearranged, moving an atom of Cd by 2.7 Å. Its bare levels are that slab's, and the work is measured against it."]}, "run_times": ["structure search with the learned potential PET-MAD and D3 (252 atoms): 467 s on 16 vCPUs (AMD EPYC).", "r²SCAN+rVV10 potentials and edges of a bulk crystal in our DFT code, 2 runs (6 atoms): 5 to 7 s each on 16 vCPUs (AMD EPYC).", "HSE06 band edges of a bulk crystal in our DFT code, 2 runs (6 atoms): 10 to 24 s each on 16 vCPUs (AMD EPYC).", "r²SCAN+rVV10 relaxation of a slab in our DFT code, 3 runs (108 to 252 atoms): 110 to 2,795 s each on 16 vCPUs (AMD EPYC, Intel Xeon).", "r²SCAN+rVV10 single point of a slab in our DFT code (252 atoms): 450 s on 60 vCPUs (Intel Xeon).", "r²SCAN+rVV10 single point of a slab in our DFT code, 2 runs (108 to 144 atoms): 100 to 378 s each on 16 vCPUs (Intel Xeon)."]}